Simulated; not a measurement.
{"series": "Adsorption of H2S and the thiols, RSH, on bare anatase TiO₂(101)", "what_changes": "the group R", "about": "These values are gathered from the members' own records, and the series may have further members that aren't given here. A pair of members is compared in the methods that have both. The methods disagree on it if two put it in opposite orders, each by more than any stated margin, and it's otherwise too close to tell if one is within that margin. Signs are counted likewise. A percentage is null where the mean size is within the margin. Agreement between methods doesn't show that they're right.", "quantities": [{"quantity": "adsorption energy, in eV", "methods_and_checks": ["Plane-wave PAW DFT, with one adsorbate in a periodic slab's cell. A learned potential proposed the poses, r²SCAN+rVV10 relaxed the best, and the other functionals took its lowest structure, which they relaxed again on metals and left as it was elsewhere, so another form may be lower in them. Each value is for the lowest structure found in which the adsorbate stays whole, counted from the clean slab and the free adsorbate, and is negative for binding. A member that reacted in every start, or in effect in its lowest structure, is missing. Reactions weren't searched for and no barrier was calculated, so a member with no remark on a lower product may be only metastable too. Members can also differ in their cell, as each one's coverage shows, and unlike surfaces in their slab's thickness and in how fully they're ended."], "members": [{"member": "H2S", "note": "0.9 per nm²; S bonded to the surface's Ti at 2.79 Å, hydrogen-bonded; its class is unchecked against measurements", "r²SCAN+rVV10": -0.75, "rev-vdW-DF2": -0.66, "RPBE-D3": -0.64, "HSE06-D3": -0.8, "ωB97M-V": -0.71}, {"member": "MeSH", "note": "0.9 per nm²; S bonded to the surface's Ti at 2.70 Å; its class is unchecked against measurements", "r²SCAN+rVV10": -0.96, "rev-vdW-DF2": -0.85, "RPBE-D3": -0.82, "HSE06-D3": -1.03, "ωB97M-V": -0.94}, {"member": "EtSH", "note": "0.9 per nm²; S bonded to the surface's Ti at 2.71 Å; its class is unchecked against measurements", "r²SCAN+rVV10": -1.02, "rev-vdW-DF2": -0.89, "RPBE-D3": -0.89, "HSE06-D3": -1.11, "ωB97M-V": -1.0}, {"member": "BuSH", "note": "0.9 per nm²; S bonded to the surface's Ti at 2.71 Å, hydrogen-bonded; its class is unchecked against measurements", "r²SCAN+rVV10": -1.18, "rev-vdW-DF2": -1.01, "RPBE-D3": -1.06, "HSE06-D3": -1.32, "ωB97M-V": -1.19}], "agreement": {"margin": 0.05, "all methods": {"on_each_member's_sign": {"agree": 4, "disagree": 0}, "on_each_pair's_order": {"agree": 5, "disagree": 0, "too_close_to_tell": 1}}, "rev-vdW-DF2 against r²SCAN+rVV10": {"on_each_member's_sign": {"agree": 4, "disagree": 0}, "on_each_pair's_order": {"agree": 5, "disagree": 0, "too_close_to_tell": 1}, "mean_difference": 0.125, "mean_absolute_difference_as_percent_of_the_mean_size": 12.8, "mean_absolute_difference_in_changes_between_members_as_percent_of_their_mean_size": 19.3}, "RPBE-D3 against r²SCAN+rVV10": {"on_each_member's_sign": {"agree": 4, "disagree": 0}, "on_each_pair's_order": {"agree": 6, "disagree": 0}, "mean_difference": 0.125, "mean_absolute_difference_as_percent_of_the_mean_size": 12.8, "mean_absolute_difference_in_changes_between_members_as_percent_of_their_mean_size": 7.4}, "HSE06-D3 against r²SCAN+rVV10": {"on_each_member's_sign": {"agree": 4, "disagree": 0}, "on_each_pair's_order": {"agree": 6, "disagree": 0}, "mean_difference": -0.0875, "mean_absolute_difference_as_percent_of_the_mean_size": 9.0, "mean_absolute_difference_in_changes_between_members_as_percent_of_their_mean_size": 21.5}, "ωB97M-V against r²SCAN+rVV10": {"on_each_member's_sign": {"agree": 4, "disagree": 0}, "on_each_pair's_order": {"agree": 6, "disagree": 0}, "mean_difference": 0.0175, "mean_absolute_difference_as_percent_of_the_mean_size": 2.3, "mean_absolute_difference_in_changes_between_members_as_percent_of_their_mean_size": 11.1}}}]}